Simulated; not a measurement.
{"formula": "BaAg8As4", "space_group": "I4/m", "property": "orbital make-up of the electronic states", "method": {"name": "r²SCAN, with Löwdin's projections of the states", "program": "our DFT code", "known_error": "In our tests on 61 crystals, our DFT code and VASP agreed within 0.05 eV on a centre and 1 point on a share nine times in ten, but another choice of orbitals often changes a share by 10 to 60% of itself, and typically moves a centre by 0.1 eV, or by 0.3 for an early metal's d and 0.7 for a metal's p."}, "notes": ["Our DFT code projects the states on free atoms' orbitals, made orthogonal by Löwdin's method, and our own script averages over energy, so counts and shares are approximate.", "A shell's centre is the mean energy of the middle 80% of its filled states, over all its element's atoms, and its marks are the means around their 10% and 90% points. Its count includes its share of the bonds, so a formally empty shell has one too.", "Energies are from the Fermi level, and states are counted down to −12 eV, or −17 for Ba 5p, As 4s and As 4p. A shell may have gaps between its marks, so its centre is a mean and needn't be a level. Weight in a distant band can pull a mark far out, and the centre too.", "Densities of states are of both spins, and are converged to about 5%, except beside narrow peaks and in dips. Those at the Fermi level are averaged over about 0.1 eV, so beside a steep edge they take in its tail.", "The rest of the states lies in shells that aren't named, such as most elements' outer s, or in no orbital, as between the atoms. Most metals' empty p shells aren't projected on, so their neighbours' counts and shares take in part of that weight.", "The empty d shell of Ba is projected on for the shares, and not for the counts.", "The d shell of Ba is wide enough to take in part of the neighbours' states, so its weight at the Fermi level can be too high.", "These states are calculated without spin–orbit coupling, which would split Ba 5p."], "values": {"filled_shells": {"Ba 5p": {"electrons_per_atom": 6.0, "centre_eV": -13.95, "lower_mark_eV": -14.1, "upper_mark_eV": -13.7}, "Ag 4d": {"electrons_per_atom": 9.8, "centre_eV": -4.62, "lower_mark_eV": -5.8, "upper_mark_eV": -3.2}, "As 4s": {"electrons_per_atom": 1.8, "centre_eV": -10.75, "lower_mark_eV": -11.5, "upper_mark_eV": -4.9}, "As 4p": {"electrons_per_atom": 4.2, "centre_eV": -2.69, "lower_mark_eV": -5.8, "upper_mark_eV": -0.4}}, "states_at_the_fermi_level_per_eV_per_atom": 0.3, "mean_states_per_eV_per_atom_in_ranges_from_the_fermi_level": {"−1.5 to 0 eV": 0.49, "−0.3 to 0 eV": 0.37, "0 to 0.3 eV": 0.31, "0 to 1.5 eV": 0.17}, "shares_at_the_fermi_level_percent": {"As 4p": 65, "Ag 4d": 18, "Ba 5d": 5, "As 4s": 1, "the rest": 10}, "states_at_the_fermi_level_per_eV_per_atom_of_its_element": {"Ba 5d": 0.2, "Ag 4d": 0.087, "As 4s": 0.013, "As 4p": 0.63}}, "structure": {"cell": {"a": 11.248, "c": 4.367}, "sites": [["Ba", "2a", 0, 0, 0], ["Ag", "8h", 0.0317, 0.3675, 0], ["Ag", "8h", 0.2079, 0.6836, 0], ["As", "8h", 0.2568, 0.438, 0]], "relaxed_in": "r²SCAN", "starting_structure": "a guess, made by putting other elements into another crystal's structure, and relaxing or resizing it with learned potentials"}, "ground_state": {"method": "r²SCAN", "program": "our DFT code", "energy_above_hull_meV_per_atom": 91, "magnetic_order": "none"}, "notes_on_the_results": {"notes": ["Within 1.5 eV of the Fermi level the density of states, per eV and atom and averaged over about 0.1 eV, is highest (0.58) at −0.40 eV. Within 1.5 eV of the Fermi level it is lowest (0.014) at +0.80 eV."]}, "run_times": {"this_property": ["Our DFT code, r²SCAN single point with density of states, 2 runs (13 atoms, 9×9×9 k-mesh, 16×16×16 k-mesh for the density of states): 2.8 to 3.9 min each on 16 vCPUs (Intel Xeon).", "Of these, the runs added for the analysis of the shells (methods run: r²SCAN) used 62 vCPU-minutes.", "Of these, the runs added for the analysis of the Fermi level (methods run: r²SCAN) used 45 vCPU-minutes.", "A calculation may also rest on runs that weren't added for it."]}}